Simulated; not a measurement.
{"formula": "LiPdPtGa", "space_group": "I-4m2", "property": "orbital make-up of the electronic states", "method": {"name": "r²SCAN, with Löwdin's projections of the states", "program": "our DFT code", "known_error": "In our tests on 61 crystals, our DFT code and VASP agreed within 0.05 eV on a centre and 1 point on a share nine times in ten, but another choice of orbitals often changes a share by 10 to 60% of itself, and typically moves a centre by 0.1 eV, or by 0.3 for an early metal's d and 0.7 for a metal's p."}, "notes": ["Our DFT code projects the states on free atoms' orbitals, made orthogonal by Löwdin's method, and our own script averages over energy, so counts and shares are approximate.", "A shell's centre is the mean energy of the middle 80% of its filled states, over all its element's atoms, and its marks are the means around their 10% and 90% points. Its count includes its share of the bonds, so a formally empty shell has one too.", "Energies are from the Fermi level, and states are counted down to −12 eV, or −17 for Ga 4s and Ga 4p. A shell may have gaps between its marks, so its centre is a mean and needn't be a level. Weight in a distant band can pull a mark far out, and the centre too.", "Densities of states are of both spins, and are converged to about 5%, except beside narrow peaks and in dips. Those at the Fermi level are averaged over about 0.1 eV, so beside a steep edge they take in its tail.", "The rest of the states lies in shells that aren't named, such as most elements' outer s, or in no orbital, as between the atoms. Most metals' empty p shells aren't projected on, so their neighbours' counts and shares take in part of that weight.", "These states are calculated without spin–orbit coupling, which would split Pt 5d."], "structure": {"cell": {"a": 4.079, "c": 6.509}, "sites": [["Li", "2a", 0, 0, 0], ["Pd", "2c", 0, 0.5, 0.25], ["Pt", "2d", 0, 0.5, 0.75], ["Ga", "2b", 0, 0, 0.5]], "relaxed_in": "r²SCAN", "starting_structure": "a guess, made by putting other elements into another crystal's structure, and relaxing or resizing it with learned potentials"}, "values": {"filled_shells": {"Pd 4d": {"electrons_per_atom": 9.4, "centre_eV": -3.37, "lower_mark_eV": -5.2, "upper_mark_eV": -1.9}, "Pt 5d": {"electrons_per_atom": 9.1, "centre_eV": -3.48, "lower_mark_eV": -5.2, "upper_mark_eV": -1.9}, "Ga 4s": {"electrons_per_atom": 1.2, "centre_eV": -7.34, "lower_mark_eV": -9.1, "upper_mark_eV": -1.8}, "Ga 4p": {"electrons_per_atom": 2.3, "centre_eV": -3.96, "lower_mark_eV": -6.2, "upper_mark_eV": -0.8}}, "states_at_the_fermi_level_per_eV_per_atom": 0.19, "mean_states_per_eV_per_atom_in_ranges_from_the_fermi_level": {"−1.5 to 0 eV": 0.28, "−0.3 to 0 eV": 0.19, "0 to 0.3 eV": 0.2, "0 to 1.5 eV": 0.29}, "shares_at_the_fermi_level_percent": {"Ga 4p": 37, "Pt 5d": 18, "Pd 4d": 17, "Ga 4s": 7, "the rest": 20}, "states_at_the_fermi_level_per_eV_per_atom_of_its_element": {"Pd 4d": 0.13, "Pt 5d": 0.14, "Ga 4s": 0.052, "Ga 4p": 0.29}}, "ground_state": {"method": "r²SCAN", "program": "our DFT code", "energy_above_hull_meV_per_atom": 0, "magnetic_order": "none"}, "notes_on_the_results": {"notes": ["Within 1.5 eV of the Fermi level the density of states, per eV and atom and averaged over about 0.1 eV, is highest (0.44) at the lower end of that range. Within 1.5 eV of the Fermi level it is lowest (0.19) at −0.05 eV."]}, "run_times": {"this_property": ["Our DFT code, r²SCAN single point with density of states (4 atoms, 11×11×11 k-mesh, 20×20×20 k-mesh for the density of states): 60 s on 4 vCPUs (Intel Xeon)."]}}